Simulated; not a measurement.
{"material": "Cmcm ScGe₂(010) on Pnma CaH₂(011)", "family": "metals on semiconductors and insulators", "design": {"substrate": "CaH2", "film": "ScGe2", "fit": 1}, "method": "One abrupt interface between two stoichiometric slabs in vacuum, at 0 K, with the film strained to the substrate. Indices are on the axes of each space group's standard setting. Each crystal was relaxed beforehand in r²SCAN+rVV10 in VASP. The learned potential PET-MAD ranked its faces and endings, and with D3 chose the arrangement, and but for magnetic metals and some other magnets set the film's thinning and inner displacements and each slab's far face, which DFT holds as they are. r²SCAN+rVV10 in our DFT code (PAW, 480 eV, dipole correction) relaxed up to 6 Å on each side of the interface, and the same atoms of each slab alone, for up to three pairs of endings. The values are those of the pair with the highest work of separation less the cost of its two cuts, which is the potential's less what the bare slabs gain in DFT. Band edges are those of the unstrained bulk crystals in HSE06, plus any spin–orbit shift from r²SCAN in VASP, lined up by the atoms' potentials in each slab's middle, and followed to the interface along any field there.", "check_against_measurements": {"summary": "The barriers were compared with published measurements on 249 pairs, whatever face was measured and with a pair's two barriers related by its measured gap, and were 0.45 eV off for electrons and 0.53 for holes (root mean square), with the largest misses on wide gaps. Their differences between two substrates under one metal beat predicting none, though for electrons only narrowly without the gaps of over 5 eV, but those between two metals on one substrate didn't: they were 0.44 eV off against 0.38, though 70% of those measured at 0.2 eV or more had the right sign. The works were compared with those of 62 pairs, mostly from liquid drops on ceramics or glass and then raised by 28% (the median by which the solid metals' calculated surface energies exceed their liquids' measured surface tensions), and were 0.76 J/m² too high on average, most of all on nitrides, SiC and diamond, and their differences were worse than predicting none (1.04 against 0.54 J/m²). The dipole is unchecked. Where two metals' barriers were calculated to differ by 0.65 eV or more, the measured difference was typically a third of that, so a ranking of metals is the calculation's, and may not hold in real contacts. The 25 electron barriers that were calculated at 0.6 eV or less, with 1.5 eV or more for holes, were 0.5 eV too low on average. About a fifth of the library was added after this comparison: most of its magnets, ordered alloys and semimetals, every crystal of over 24 atoms, and those with Pr, Nd or a noble gas. Eleven electron barriers with those metals, seven of them Cr's, were then 0.77 eV off, or 0.43 without Cr on BN, which was 2.2 eV too low. Three more were stopped unfinished.", "properties": {"electron barrier": {"bar": "missed, with an error in a change of substrate of 0.63 eV, against a bar of 0.40 and 1.31 for predicting no change", "least_change_taken_as_resolved": "0.65 eV"}, "hole barrier": {"bar": "missed, with an error in a change of substrate of 0.80 eV, against a bar of 0.40 and 1.71 for predicting no change", "least_change_taken_as_resolved": "0.8 eV"}}, "failed": {"a barrier's change between two metals on one substrate": "an error of 0.44 eV, against a bar of 0.40 and 0.38 for predicting no change", "work of separation": "an error in a change of 1.04 J/m², against a bar of 0.45 and 0.54 for predicting no change"}}, "known_limit": "Against measurements of liquid metals on crystals with a gap, this method's works of separation did worse than predicting no change. They are those of ideal, clean faces, and can be many times the measured ones, above all on diamond, SiC and nitrides.", "warnings": ["Nothing tests how far the two crystals would react in time, or whether this interface could be grown. Other faces, endings or oxygen contents can give very different values."], "caution": "Some of these results are doubtful; see the notes after them.", "substrate": {"formula": "CaH2", "space_group": "Pnma", "lattice_lengths_A": [5.885, 3.543, 6.763], "face": "(011)", "cells_in_the_ending": 1, "outer_planes_before_relaxing": "H₂, Ca₂H₂ at 0.8 Å, Ca₂H₂ at 1.8 Å, H₂ at 2.7 Å", "on_the_relaxed_bare_face": "each element's outermost atom lies at a depth of 0.0 Å for H and 0.7 Å for Ca", "hse06_gap_eV": 4.13, "r2scan_rvv10_gap_without_spin_orbit_coupling_eV": 3.54, "spin_orbit_coupling_included": false, "bare_ionisation_energy_eV": 5.62, "bare_electron_affinity_eV": 1.49}, "film": {"formula": "ScGe2", "space_group": "Cmcm", "lattice_lengths_A": [3.868, 14.955, 3.777], "face": "(010)", "cells_in_the_ending": 1, "outer_planes_before_relaxing": "Sc, Ge at 0.7 Å, Ge at 2.4 Å", "on_the_relaxed_bare_face": "each element's outermost atom lies at a depth of 0.0 Å for Sc and 0.2 Å for Ge", "note": "The lattice lengths are the unstrained crystal's, and the bare levels the strained film's.", "bare_work_function_eV": 2.89}, "fit": "6 cells of ScGe₂(010) on 2 of CaH₂(011), with [001] along [01-1], in 89.9 Å² and 216 atoms; the film is strained by +1.4% and +1.1% in the plane and −1.0% along its normal", "values": {"electron_barrier_eV": 0.61, "hole_barrier_eV": 3.51, "work_of_separation_J_per_m2": 1.16, "shortest_distance_across_A": 1.96, "interface_dipole_eV": 0.79}, "standard_errors": {}, "definitions": {"electron_barrier_eV": "The substrate's conduction edge less the Fermi level.", "hole_barrier_eV": "The Fermi level less the substrate's valence edge.", "work_of_separation_J_per_m2": "The energy to part the interface into two relaxed slabs, with the film still strained.", "shortest_distance_across_A": "The shortest distance between an atom of the substrate and one of the film.", "interface_dipole_eV": "How far joining raises the film's levels against the substrate's, from where a common vacuum level puts them."}, "search": ["the learned potential PET-MAD, with D3's dispersion, relaxed 32 placings of 2 pairs of endings, and has a work of separation of 1.35 J/m² for this one", "CaH₂ ends, before relaxing and in one cell of its face, in H₂, Ca₂H₂ at 0.8 Å, Ca₂H₂ at 1.8 Å, H₂ at 2.7 Å", "ScGe₂ ends, before relaxing and in one cell of its face, in Sc, Ge at 0.7 Å, Ge at 2.4 Å"], "other_endings": ["in the same DFT with ScGe₂ ending in Ge₂, Sc at 2.2 Å, Ge at 2.9 Å, which ranks 0.05 J/m² behind: electron barrier 1.88 eV, hole barrier 2.25 eV, dipole +1.69 eV and work of separation 1.11 J/m², with a bare work function of 5.06 eV for ScGe₂ and Ge–H nearest across (its joined cell's furthest atom, of H, moved 1.10 Å)"], "bonding": "shortest distance across 1.96 Å (Sc–H, the film's atom first); contacts within 1.17 times their covalent radii and 0.7 Å of both atoms' shortest: Sc–H 8.9 per nm² at 1.96–2.23 Å, Ge–Ca 4.5 per nm² at 3.04–3.07 Å", "structure": {"cell_A": [[0.0, 7.635, 0.0], [-11.769, 0.0, 0.0], [0.0, 0.0, 46.08]], "symbols": "H H H H Ca Ca Ca Ca H H H H H H H H Ca Ca Ca Ca H H H H H H H H Ca Ca Ca Ca H H H H H H H H Ca Ca Ca Ca H H H H H H H H Ca Ca Ca Ca H H H H H H H H Ca Ca Ca Ca H H H H H H H H Ca Ca Ca Ca H H H H H H H H Ca Ca Ca Ca H H H H H H H H Ca Ca Ca Ca H H H H H H H H Ca Ca Ca Ca H H H H H H H H Ca Ca Ca Ca H H H H H H H H Ca Ca Ca Ca H H H H Ge Ge Sc Ge Ge Sc Ge Ge Sc Ge Ge Sc Ge Ge Sc Ge Ge Sc Ge Ge Sc Ge Ge Sc Ge Ge Sc Ge Ge Sc Ge Ge Sc Ge Ge Sc Ge Ge Sc Ge Ge Sc Ge Ge Sc Ge Ge Sc Ge Ge Sc Ge Ge Sc Ge Ge Sc Ge Ge Sc Ge Ge Sc Ge Ge Sc Ge Ge Sc Ge Ge Sc", "substrate_atoms": 144, "positions_from_the_learned_potential_A": [[-0.47, 2.23, 6.97], [-2.48, 6.04, 6.97], [-4.96, 4.42, 7.45], [-3.87, 0.6, 7.45], [-1.61, 0.44, 7.7], [-1.33, 4.26, 7.7], [-4.53, 2.46, 8.46], [-4.3, 6.28, 8.46], [-0.64, 6.22, 8.59], [-2.3, 2.4, 8.59], [-5.88, 0.92, 9.51], [-2.94, 4.73, 9.51], [-0.2, 3.83, 9.86], [-2.75, 0.02, 9.87], [-4.99, 6.16, 10.63], [-3.84, 2.35, 10.63], [-1.59, 2.13, 10.77], [-1.35, 5.95, 10.77], [-4.33, 4.28, 11.62], [-4.49, 0.46, 11.62], [-0.86, 0.24, 11.79], [-2.08, 4.06, 11.79], [-5.73, 2.59, 12.53], [-3.1, 6.41, 12.53], [-0.16, 5.52, 13.0], [-2.78, 1.7, 13.0], [-5.04, 0.22, 13.78], [-3.79, 4.03, 13.78], [-1.53, 3.79, 13.9], [-1.41, 7.61, 13.9], [-4.35, 5.96, 14.77], [-4.47, 2.14, 14.77], [-0.85, 1.9, 14.89], [-2.1, 5.72, 14.89], [-5.73, 4.23, 15.67], [-3.1, 0.42, 15.67], [-0.16, 7.16, 16.14], [-2.78, 3.34, 16.14], [-5.04, 1.86, 16.91], [-3.79, 5.68, 16.91], [-1.53, 5.44, 17.04], [-1.41, 1.62, 17.04], [-4.35, 7.6, 17.9], [-4.47, 3.79, 17.9], [-0.85, 3.55, 18.03], [-2.1, 7.36, 18.03], [-5.73, 5.88, 18.81], [-3.1, 2.06, 18.81], [-0.16, 1.17, 19.27], [-2.78, 4.99, 19.27], [-5.06, 3.51, 20.09], [-3.83, 7.36, 20.07], [-1.54, 7.1, 20.11], [-1.41, 3.29, 20.11], [-4.36, 1.63, 21.04], [-4.46, 5.44, 20.96], [-0.83, 5.22, 21.06], [-2.11, 1.4, 21.06], [-5.83, 7.6, 22.24], [-3.05, 3.7, 21.96], [-0.23, 2.94, 22.34], [-2.71, 6.76, 22.35], [-4.89, 5.25, 23.03], [-3.69, 1.42, 23.19], [-1.51, 1.17, 23.11], [-1.43, 4.99, 23.11], [-4.21, 3.4, 24.17], [-4.28, 7.09, 24.13], [-1.0, 6.66, 24.61], [-1.93, 2.84, 24.6], [-5.55, 1.46, 24.81], [-2.89, 5.26, 24.8], [-6.36, 2.23, 6.97], [-8.37, 6.04, 6.97], [-10.84, 4.42, 7.45], [-9.75, 0.6, 7.45], [-7.5, 0.44, 7.7], [-7.22, 4.26, 7.7], [-10.41, 2.46, 8.46], [-10.18, 6.28, 8.46], [-6.53, 6.22, 8.59], [-8.18, 2.4, 8.59], [-11.77, 0.92, 9.51], [-8.83, 4.73, 9.51], [-6.08, 3.83, 9.86], [-8.63, 0.02, 9.87], [-10.87, 6.16, 10.63], [-9.72, 2.35, 10.63], [-7.47, 2.13, 10.77], [-7.24, 5.95, 10.77], [-10.22, 4.28, 11.62], [-10.38, 0.46, 11.62], [-6.74, 0.24, 11.79], [-7.97, 4.06, 11.79], [-11.61, 2.59, 12.53], [-8.99, 6.41, 12.53], [-6.04, 5.52, 13.0], [-8.67, 1.7, 13.0], [-10.92, 0.22, 13.78], [-9.67, 4.03, 13.78], [-7.42, 3.79, 13.9], [-7.29, 7.61, 13.9], [-10.24, 5.96, 14.77], [-10.36, 2.14, 14.77], [-6.73, 1.9, 14.89], [-7.98, 5.72, 14.89], [-11.61, 4.23, 15.67], [-8.99, 0.42, 15.67], [-6.04, 7.16, 16.14], [-8.67, 3.34, 16.14], [-10.92, 1.86, 16.91], [-9.67, 5.68, 16.91], [-7.42, 5.44, 17.04], [-7.29, 1.62, 17.04], [-10.24, 7.6, 17.9], [-10.36, 3.79, 17.9], [-6.73, 3.55, 18.03], [-7.98, 7.36, 18.03], [-11.61, 5.88, 18.81], [-8.99, 2.06, 18.81], [-6.04, 1.17, 19.27], [-8.67, 4.99, 19.27], [-10.88, 3.54, 20.07], [-9.65, 7.33, 20.09], [-7.4, 7.17, 20.18], [-7.31, 3.35, 20.18], [-10.25, 1.62, 20.96], [-10.35, 5.45, 21.03], [-6.76, 5.28, 21.22], [-7.95, 1.46, 21.22], [-11.66, 7.51, 21.97], [-8.88, 3.78, 22.23], [-6.17, 3.03, 22.66], [-8.54, 6.85, 22.66], [-11.02, 5.23, 23.18], [-9.82, 1.43, 23.03], [-7.51, 1.31, 23.41], [-7.2, 5.12, 23.41], [-10.43, 3.27, 24.13], [-10.49, 7.21, 24.17], [-5.56, 5.35, 24.98], [-9.14, 1.53, 24.98], [-0.04, 1.44, 24.8], [-9.15, 5.27, 24.81], [-7.35, 1.66, 39.11], [-5.39, 3.55, 39.1], [-7.35, 3.56, 36.86], [-9.31, 1.65, 36.34], [-5.39, 3.56, 34.6], [-7.35, 1.65, 33.94], [-5.4, 1.65, 31.76], [-7.34, 3.55, 31.73], [-9.35, 3.56, 29.6], [-7.35, 1.64, 29.04], [-7.35, 3.53, 27.22], [-5.46, 1.62, 26.84], [-3.43, 1.66, 39.11], [-1.47, 3.55, 39.1], [-3.43, 3.56, 36.86], [-5.39, 1.65, 36.34], [-1.47, 3.56, 34.6], [-3.43, 1.65, 33.94], [-1.47, 1.65, 31.76], [-3.42, 3.55, 31.73], [-5.35, 3.55, 29.6], [-3.39, 1.64, 28.87], [-3.43, 3.52, 27.16], [-1.39, 1.74, 26.41], [-11.27, 1.66, 39.11], [-9.32, 3.55, 39.1], [-11.27, 3.56, 36.86], [-1.46, 1.65, 36.34], [-9.31, 3.56, 34.6], [-11.28, 1.65, 33.94], [-9.32, 1.65, 31.76], [-11.27, 3.55, 31.73], [-1.47, 3.57, 29.53], [-11.33, 1.68, 28.81], [-11.3, 3.63, 27.05], [-9.27, 1.63, 26.91], [-7.35, 5.48, 39.11], [-5.39, 7.37, 39.1], [-7.35, 7.38, 36.86], [-9.31, 5.47, 36.34], [-5.39, 7.38, 34.6], [-7.35, 5.47, 33.94], [-5.4, 5.47, 31.76], [-7.34, 7.37, 31.73], [-9.35, 7.37, 29.6], [-7.36, 5.45, 29.04], [-7.35, 7.35, 27.22], [-5.43, 5.44, 26.92], [-3.43, 5.48, 39.11], [-1.47, 7.37, 39.1], [-3.43, 7.38, 36.86], [-5.39, 5.47, 36.34], [-1.47, 7.38, 34.6], [-3.43, 5.47, 33.94], [-1.47, 5.47, 31.76], [-3.42, 7.37, 31.73], [-5.35, 7.37, 29.6], [-3.37, 5.49, 28.81], [-3.4, 7.45, 27.05], [-1.54, 5.56, 26.41], [-11.27, 5.48, 39.11], [-9.32, 7.37, 39.1], [-11.27, 7.38, 36.86], [-1.46, 5.47, 36.34], [-9.31, 7.38, 34.6], [-11.28, 5.47, 33.94], [-9.32, 5.47, 31.76], [-11.27, 7.37, 31.73], [-1.46, 7.38, 29.53], [-11.31, 5.46, 28.87], [-11.27, 7.34, 27.16], [-9.25, 5.43, 26.83]], "relaxed_positions_A": [[-0.47, 2.23, 6.97], [-2.48, 6.04, 6.97], [-4.96, 4.42, 7.45], [-3.87, 0.6, 7.45], [-1.61, 0.44, 7.7], [-1.33, 4.26, 7.7], [-4.53, 2.46, 8.46], [-4.3, 6.28, 8.46], [-0.64, 6.22, 8.59], [-2.3, 2.4, 8.59], [-5.88, 0.92, 9.51], [-2.94, 4.73, 9.51], [-0.2, 3.83, 9.86], [-2.75, 0.02, 9.87], [-4.99, 6.16, 10.63], [-3.84, 2.35, 10.63], [-1.59, 2.13, 10.77], [-1.35, 5.95, 10.77], [-4.33, 4.28, 11.62], [-4.49, 0.46, 11.62], [-0.86, 0.24, 11.79], [-2.08, 4.06, 11.79], [-5.73, 2.59, 12.53], [-3.1, 6.41, 12.53], [-0.16, 5.52, 13.0], [-2.78, 1.7, 13.0], [-5.04, 0.22, 13.78], [-3.79, 4.03, 13.78], [-1.53, 3.79, 13.9], [-1.41, 7.61, 13.9], [-4.35, 5.96, 14.77], [-4.47, 2.14, 14.77], [-0.85, 1.9, 14.89], [-2.1, 5.72, 14.89], [-5.73, 4.23, 15.67], [-3.1, 0.42, 15.67], [-0.16, 7.16, 16.14], [-2.78, 3.34, 16.14], [-5.04, 1.86, 16.91], [-3.79, 5.68, 16.91], [-1.53, 5.44, 17.04], [-1.41, 1.62, 17.04], [-4.35, 7.6, 17.9], [-4.47, 3.79, 17.9], [-0.85, 3.55, 18.03], [-2.1, 7.36, 18.03], [-5.73, 5.88, 18.81], [-3.1, 2.06, 18.81], [-0.16, 1.17, 19.27], [-2.78, 4.99, 19.27], [-5.06, 3.5, 20.07], [-3.84, 7.35, 20.05], [-1.54, 7.08, 20.14], [-1.4, 3.26, 20.14], [-4.36, 1.63, 21.08], [-4.46, 5.43, 20.99], [-0.82, 5.2, 21.05], [-2.12, 1.38, 21.06], [-5.82, 7.55, 22.18], [-3.05, 3.66, 21.91], [-0.23, 2.88, 22.28], [-2.71, 6.69, 22.28], [-4.89, 5.21, 23.04], [-3.69, 1.38, 23.18], [-1.52, 1.11, 23.14], [-1.42, 4.93, 23.14], [-4.21, 3.38, 24.22], [-4.28, 7.06, 24.17], [-0.99, 6.63, 24.56], [-1.95, 2.81, 24.56], [-5.53, 1.47, 24.77], [-2.89, 5.25, 24.76], [-6.36, 2.23, 6.97], [-8.37, 6.04, 6.97], [-10.84, 4.42, 7.45], [-9.75, 0.6, 7.45], [-7.5, 0.44, 7.7], [-7.22, 4.26, 7.7], [-10.41, 2.46, 8.46], [-10.18, 6.28, 8.46], [-6.53, 6.22, 8.59], [-8.18, 2.4, 8.59], [-11.77, 0.92, 9.51], [-8.83, 4.73, 9.51], [-6.08, 3.83, 9.86], [-8.63, 0.02, 9.87], [-10.87, 6.16, 10.63], [-9.72, 2.35, 10.63], [-7.47, 2.13, 10.77], [-7.24, 5.95, 10.77], [-10.22, 4.28, 11.62], [-10.38, 0.46, 11.62], [-6.74, 0.24, 11.79], [-7.97, 4.06, 11.79], [-11.61, 2.59, 12.53], [-8.99, 6.41, 12.53], [-6.04, 5.52, 13.0], [-8.67, 1.7, 13.0], [-10.92, 0.22, 13.78], [-9.67, 4.03, 13.78], [-7.42, 3.79, 13.9], [-7.29, 7.61, 13.9], [-10.24, 5.96, 14.77], [-10.36, 2.14, 14.77], [-6.73, 1.9, 14.89], [-7.98, 5.72, 14.89], [-11.61, 4.23, 15.67], [-8.99, 0.42, 15.67], [-6.04, 7.16, 16.14], [-8.67, 3.34, 16.14], [-10.92, 1.86, 16.91], [-9.67, 5.68, 16.91], [-7.42, 5.44, 17.04], [-7.29, 1.62, 17.04], [-10.24, 7.6, 17.9], [-10.36, 3.79, 17.9], [-6.73, 3.55, 18.03], [-7.98, 7.36, 18.03], [-11.61, 5.88, 18.81], [-8.99, 2.06, 18.81], [-6.04, 1.17, 19.27], [-8.67, 4.99, 19.27], [-10.87, 3.53, 20.05], [-9.65, 7.32, 20.07], [-7.41, 7.15, 20.22], [-7.3, 3.33, 20.22], [-10.25, 1.62, 20.99], [-10.35, 5.44, 21.08], [-6.75, 5.26, 21.22], [-7.96, 1.44, 21.22], [-11.66, 7.48, 21.91], [-8.89, 3.73, 22.18], [-6.16, 2.98, 22.57], [-8.55, 6.8, 22.57], [-11.01, 5.2, 23.18], [-9.82, 1.39, 23.04], [-7.51, 1.28, 23.45], [-7.2, 5.1, 23.45], [-10.43, 3.24, 24.17], [-10.5, 7.2, 24.22], [-5.55, 5.32, 24.97], [-9.16, 1.51, 24.97], [-0.05, 1.43, 24.76], [-9.18, 5.28, 24.77], [-7.35, 1.67, 39.12], [-5.39, 3.56, 39.11], [-7.35, 3.57, 36.86], [-9.31, 1.66, 36.35], [-5.39, 3.57, 34.61], [-7.35, 1.66, 33.95], [-5.4, 1.66, 31.77], [-7.34, 3.56, 31.74], [-9.33, 3.57, 29.56], [-7.35, 1.65, 29.03], [-7.35, 3.54, 27.14], [-5.45, 1.63, 26.82], [-3.43, 1.67, 39.12], [-1.47, 3.56, 39.11], [-3.43, 3.57, 36.86], [-5.39, 1.66, 36.35], [-1.47, 3.57, 34.61], [-3.43, 1.66, 33.95], [-1.47, 1.66, 31.77], [-3.42, 3.56, 31.74], [-5.37, 3.55, 29.57], [-3.39, 1.65, 28.89], [-3.43, 3.55, 27.19], [-1.39, 1.75, 26.44], [-11.28, 1.67, 39.12], [-9.32, 3.56, 39.11], [-11.27, 3.57, 36.86], [-1.47, 1.66, 36.35], [-9.31, 3.57, 34.61], [-11.28, 1.66, 33.95], [-9.32, 1.66, 31.77], [-11.27, 3.56, 31.74], [-1.47, 3.58, 29.52], [-11.32, 1.69, 28.88], [-11.31, 3.65, 27.05], [-9.28, 1.64, 26.92], [-7.35, 5.49, 39.12], [-5.39, 7.38, 39.11], [-7.35, 7.39, 36.86], [-9.31, 5.48, 36.35], [-5.39, 7.39, 34.61], [-7.35, 5.48, 33.95], [-5.4, 5.47, 31.77], [-7.34, 7.38, 31.74], [-9.33, 7.37, 29.57], [-7.35, 5.46, 29.03], [-7.35, 7.36, 27.14], [-5.42, 5.46, 26.92], [-3.43, 5.49, 39.12], [-1.47, 7.38, 39.11], [-3.43, 7.39, 36.86], [-5.39, 5.48, 36.35], [-1.47, 7.39, 34.61], [-3.43, 5.48, 33.95], [-1.47, 5.47, 31.77], [-3.42, 7.38, 31.74], [-5.37, 7.39, 29.56], [-3.38, 5.5, 28.88], [-3.4, 7.46, 27.05], [-1.55, 5.57, 26.44], [-11.28, 5.49, 39.12], [-9.32, 7.38, 39.11], [-11.27, 7.39, 36.86], [-1.47, 5.48, 36.35], [-9.31, 7.39, 34.61], [-11.28, 5.48, 33.95], [-9.32, 5.47, 31.77], [-11.27, 7.38, 31.74], [-1.46, 7.4, 29.52], [-11.31, 5.46, 28.89], [-11.28, 7.36, 27.19], [-9.26, 5.45, 26.82]], "largest_force_eV_per_A": 0.028}, "notes_on_the_results": {"warnings": ["The joined cell has rearranged, moving an atom of H in CaH₂ by 2.0 Å, and another search could end elsewhere."]}, "run_times": ["structure search with the learned potential PET-MAD and D3 (216 atoms): 226 s on 16 vCPUs (Intel Xeon).", "r²SCAN+rVV10 potentials and edges of a bulk crystal in our DFT code (12 atoms): 4 s on 16 vCPUs (AMD EPYC).", "HSE06 band edges of a bulk crystal in our DFT code (12 atoms): 5 s on 16 vCPUs (AMD EPYC).", "r²SCAN+rVV10 relaxation of a slab in our DFT code, 5 runs (72 to 216 atoms): 63 to 832 s each on 16 vCPUs (AMD EPYC).", "r²SCAN+rVV10 single point of a slab in our DFT code, 2 runs (216 atoms): 179 to 270 s each on 60 vCPUs (AMD EPYC).", "r²SCAN+rVV10 single point of a slab in our DFT code, 3 runs (72 to 144 atoms): 92 to 103 s each on 16 vCPUs (AMD EPYC)."]}